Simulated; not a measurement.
{"material": "P6₃/mmc MoTe₂(0001) on R-3m UO₂F₂(0001)", "family": "junctions of semiconductors and insulators", "design": {"substrate": "UO2F2", "film": "MoTe2", "fit": 1}, "method": "One abrupt interface between two stoichiometric slabs in vacuum, at 0 K, with the film strained to the substrate. Indices are on the axes of each space group's standard setting. Each crystal was relaxed beforehand in r²SCAN+rVV10 in VASP. The learned potential PET-MAD ranked its faces and endings, and with D3 chose the arrangement, and but for magnetic metals and some other magnets set the film's thinning and inner displacements and each slab's far face, which DFT holds as they are. r²SCAN+rVV10 in our DFT code (PAW, 480 eV, dipole correction) relaxed up to 6 Å on each side of the interface, and the same atoms of each slab alone, for up to three pairs of endings. The values are those of the pair with the highest work of separation less the cost of its two cuts, which is the potential's less what the bare slabs gain in DFT. Band edges are those of the unstrained bulk crystals in HSE06, plus any spin–orbit shift from r²SCAN in VASP, lined up by the atoms' potentials in each slab's middle, and followed to the interface along any field there.", "check_against_measurements": {"summary": "The valence offsets were compared with published measurements on 103 pairs, whatever face was measured, and the conduction offsets on 40, many of them derived from measured gaps. They were 0.91 and 0.93 eV off (root mean square). Half of the valence offsets were within 0.38 eV, but 19 missed by over 1 eV, and the worst by 3.9 eV. Sorted afterwards, those with a face that is said to be made neutral by a partly filled plane, or with a warning of a field, did no better than predicting no change, and those with a gap of over 6 eV were about 1.2 eV off. The work and the dipole are unchecked. About a fifth of the library was added after this comparison: most of its magnets, ordered alloys and semimetals, every crystal of over 24 atoms, and those with Pr, Nd or a noble gas.", "properties": {"valence offset": {"bar": "missed, with a mean error in a change of 0.92 eV, against a bar of 0.35 and 1.76 for predicting no change", "least_change_taken_as_resolved": "0.95 eV"}, "conduction offset": {"bar": "missed, with a mean error in a change of 0.70 eV, against a bar of 0.35 and 1.42 for predicting no change", "least_change_taken_as_resolved": "0.95 eV"}}}, "warnings": ["Nothing tests how far the two crystals would react in time, or whether this interface could be grown. Other faces, endings or oxygen contents can give very different values."], "caution": "Some of these results are doubtful; see the notes after them.", "substrate": {"formula": "UO2F2", "space_group": "R-3m", "lattice_lengths_A": [4.2, 4.2, 14.822], "face": "(0001)", "cells_in_the_ending": 1, "outer_planes_before_relaxing": "O, UF₂ at 1.8 Å", "on_the_relaxed_bare_face": "each element's outermost atom lies at a depth of 0.0 Å for O, 1.7 Å for F and 1.7 Å for U", "hse06_gap_eV": 4.31, "r2scan_rvv10_gap_without_spin_orbit_coupling_eV": 2.63, "spin_orbit_coupling_included": true, "bare_ionisation_energy_eV": 9.97, "bare_electron_affinity_eV": 5.66}, "film": {"formula": "MoTe2", "space_group": "P6_3/mmc", "lattice_lengths_A": [3.546, 3.546, 14.239], "face": "(0001)", "cells_in_the_ending": 1, "outer_planes_before_relaxing": "Te, Mo at 1.8 Å", "on_the_relaxed_bare_face": "each element's outermost atom lies at a depth of 0.0 Å for Te and 1.8 Å for Mo", "note": "The lattice lengths are the unstrained crystal's, and the bare levels the strained film's.", "hse06_gap_eV": 1.21, "r2scan_rvv10_gap_without_spin_orbit_coupling_eV": 0.9, "spin_orbit_coupling_included": true, "bare_ionisation_energy_eV": 5.22, "bare_electron_affinity_eV": 4.01}, "fit": "4 cells of MoTe₂(0001) on 3 of UO₂F₂(0001), with [2-1-10] along [10-10], in 45.8 Å² and 108 atoms; the film is strained by +2.6% and +2.6% in the plane and −1.6% along its normal", "values": {"valence_offset_eV": 2.94, "conduction_offset_eV": -0.16, "work_of_separation_J_per_m2": 0.23, "shortest_distance_across_A": 3.18, "interface_dipole_eV": -1.81, "alignment": "straddling (type I), with the lower conduction edge in MoTe₂ and the higher valence edge in MoTe₂"}, "standard_errors": {}, "definitions": {"valence_offset_eV": "The film's valence edge less the substrate's.", "conduction_offset_eV": "The film's conduction edge less the substrate's.", "work_of_separation_J_per_m2": "The energy to part the interface into two relaxed slabs, with the film still strained.", "shortest_distance_across_A": "The shortest distance between an atom of the substrate and one of the film.", "interface_dipole_eV": "How far joining raises the film's levels against the substrate's, from where a common vacuum level puts them."}, "search": ["the learned potential PET-MAD, with D3's dispersion, relaxed 32 placings, and has a work of separation of 0.30 J/m² for this one", "UO₂F₂ ends, before relaxing and in one cell of its face, in O, UF₂ at 1.8 Å", "MoTe₂ ends, before relaxing and in one cell of its face, in Te, Mo at 1.8 Å"], "other_endings": [], "bonding": "shortest distance across 3.18 Å (Te–O, the film's atom first); contacts within 1.17 times their covalent radii and 0.7 Å of both atoms' shortest: none", "structure": {"cell_A": [[0.0, 7.275, 0.0], [-6.3, -3.638, 0.0], [0.0, 0.0, 60.48]], "symbols": "O F U F O O F U F O O F U F O O F U F O O F U F O O F U F O O F U F O O F U F O O F U F O O F U F O O F U F O O F U F O Te Mo Te Te Mo Te Te Mo Te Te Mo Te Te Mo Te Te Mo Te Te Mo Te Te Mo Te Te Mo Te Te Mo Te Te Mo Te Te Mo Te Te Mo Te Te Mo Te Te Mo Te Te Mo Te", "substrate_atoms": 60, "positions_from_the_learned_potential_A": [[-6.29, 3.62, 7.32], [-4.2, 2.41, 9.06], [-6.3, 3.63, 9.08], [-2.1, 1.2, 9.11], [-4.19, -0.0, 10.83], [-4.2, 2.42, 12.31], [-2.1, 1.21, 14.05], [-4.2, 2.42, 14.08], [-0.0, 0.0, 14.11], [-4.2, 2.42, 15.84], [-2.1, 1.21, 17.25], [-0.0, 0.0, 18.99], [-2.1, 1.21, 19.02], [-4.2, 2.42, 19.05], [-2.1, 1.21, 20.78], [-2.1, 3.62, 22.28], [-4.21, 2.42, 24.0], [-4.21, -0.0, 24.03], [-2.11, 1.2, 24.07], [-4.21, 0.03, 25.8], [-2.09, 3.62, 7.32], [-6.3, -1.23, 9.06], [-2.1, 3.63, 9.08], [-4.2, 4.84, 9.11], [-6.29, 3.63, 10.83], [-0.0, 2.42, 12.31], [-4.2, -2.42, 14.05], [-0.0, 2.42, 14.08], [-2.1, 3.64, 14.11], [-6.3, -1.21, 15.84], [-4.2, -2.42, 17.25], [-2.1, 3.64, 18.99], [-4.2, -2.42, 19.02], [-0.0, 2.42, 19.05], [-4.19, 4.85, 20.78], [-4.21, -0.02, 22.28], [-0.01, 2.41, 24.06], [-0.01, 7.26, 23.99], [-4.21, 4.84, 24.08], [-0.01, 7.2, 25.76], [-4.19, -0.01, 7.32], [-2.1, 6.05, 9.06], [-4.2, -0.01, 9.08], [-6.3, 1.2, 9.11], [-2.09, 3.63, 10.83], [-2.1, -1.21, 12.31], [-0.0, 4.85, 14.05], [-2.1, -1.21, 14.08], [-4.2, 0.0, 14.11], [-2.1, -1.21, 15.84], [-0.0, 4.85, 17.25], [-4.2, 0.0, 18.99], [-0.0, 4.85, 19.02], [-2.1, -1.21, 19.05], [-6.3, 1.22, 20.78], [-0.0, 0.03, 22.24], [-2.11, 6.05, 24.01], [-2.11, 3.63, 24.03], [-0.01, 4.84, 24.03], [-2.1, 3.65, 25.81], [-2.15, 0.52, 53.16], [-3.2, 2.34, 51.39], [-2.15, 0.52, 49.63], [-3.2, 2.33, 46.26], [-2.15, 0.52, 44.49], [-3.2, 2.34, 42.73], [-2.15, 0.52, 39.26], [-3.2, 2.34, 37.49], [-2.15, 0.52, 35.72], [-3.19, 2.36, 32.36], [-2.15, 0.54, 30.6], [-3.2, 2.35, 28.83], [-2.15, 4.16, 53.16], [-3.2, -1.3, 51.39], [-2.15, 4.16, 49.63], [-3.2, -1.3, 46.26], [-2.15, 4.15, 44.49], [-3.2, -1.3, 42.73], [-2.15, 4.15, 39.26], [-3.2, -1.3, 37.49], [-2.15, 4.16, 35.72], [-3.19, -1.28, 32.36], [-2.14, 4.17, 30.59], [-3.19, -1.29, 28.83], [-5.3, -1.3, 53.16], [-0.05, 4.16, 51.39], [-5.3, -1.3, 49.63], [-0.05, 4.15, 46.26], [-5.3, -1.3, 44.49], [-0.05, 4.15, 42.73], [-5.3, -1.3, 39.26], [-0.05, 4.16, 37.49], [-5.3, -1.3, 35.72], [-0.05, 4.18, 32.36], [-5.29, -1.27, 30.6], [-0.04, 4.18, 28.83], [-5.3, 2.34, 53.16], [-0.05, 0.52, 51.39], [-5.3, 2.34, 49.63], [-0.05, 0.52, 46.26], [-5.3, 2.34, 44.49], [-0.05, 0.52, 42.73], [-5.3, 2.34, 39.26], [-0.05, 0.52, 37.49], [-5.3, 2.34, 35.72], [-0.04, 0.54, 32.36], [-5.29, 2.36, 30.6], [-0.04, 0.55, 28.86]], "relaxed_positions_A": [[-6.29, 3.62, 7.32], [-4.2, 2.41, 9.06], [-6.3, 3.63, 9.08], [-2.1, 1.2, 9.11], [-4.19, -0.0, 10.83], [-4.2, 2.42, 12.31], [-2.1, 1.21, 14.05], [-4.2, 2.42, 14.08], [0.0, 0.0, 14.11], [-4.2, 2.42, 15.84], [-2.1, 1.21, 17.25], [0.0, 0.0, 18.99], [-2.1, 1.21, 19.02], [-4.2, 2.42, 19.05], [-2.11, 1.21, 20.77], [-2.1, 3.61, 22.29], [-4.2, 2.42, 23.99], [-4.21, -0.01, 24.03], [-2.11, 1.2, 24.08], [-4.22, 0.03, 25.8], [-2.09, 3.62, 7.32], [-6.3, -1.23, 9.06], [-2.1, 3.63, 9.08], [-4.2, 4.84, 9.11], [-6.29, 3.63, 10.83], [0.0, 2.42, 12.31], [-4.2, -2.42, 14.05], [0.0, 2.42, 14.08], [-2.1, 3.64, 14.11], [-6.3, -1.21, 15.84], [-4.2, -2.42, 17.25], [-2.1, 3.64, 18.99], [-4.2, -2.42, 19.02], [0.0, 2.42, 19.05], [-4.19, 4.85, 20.77], [-4.2, -0.02, 22.29], [-0.01, 2.41, 24.05], [-0.01, 7.26, 23.99], [-4.21, 4.84, 24.08], [-0.0, 7.18, 25.74], [-4.19, -0.01, 7.32], [-2.1, 6.05, 9.06], [-4.2, -0.01, 9.08], [-6.3, 1.2, 9.11], [-2.09, 3.63, 10.83], [-2.1, -1.21, 12.31], [0.0, 4.85, 14.05], [-2.1, -1.21, 14.08], [-4.2, 0.0, 14.11], [-2.1, -1.21, 15.84], [0.0, 4.85, 17.25], [-4.2, 0.0, 18.99], [0.0, 4.85, 19.02], [-2.1, -1.21, 19.05], [-6.3, 1.21, 20.77], [-0.01, 0.03, 22.24], [-2.11, 6.05, 23.99], [-2.1, 3.63, 24.04], [-0.01, 4.84, 24.01], [-2.1, 3.66, 25.8], [-2.15, 0.54, 53.21], [-3.2, 2.36, 51.44], [-2.15, 0.55, 49.68], [-3.19, 2.36, 46.31], [-2.15, 0.54, 44.54], [-3.19, 2.36, 42.77], [-2.14, 0.54, 39.31], [-3.19, 2.36, 37.54], [-2.14, 0.54, 35.77], [-3.2, 2.36, 32.36], [-2.15, 0.54, 30.61], [-3.2, 2.35, 28.83], [-2.15, 4.18, 53.21], [-3.2, -1.27, 51.44], [-2.15, 4.18, 49.68], [-3.19, -1.28, 46.31], [-2.15, 4.18, 44.54], [-3.19, -1.28, 42.77], [-2.14, 4.18, 39.31], [-3.19, -1.28, 37.54], [-2.14, 4.18, 35.77], [-3.19, -1.28, 32.36], [-2.14, 4.17, 30.6], [-3.19, -1.29, 28.84], [-5.3, -1.28, 53.21], [-0.05, 4.18, 51.44], [-5.3, -1.27, 49.68], [-0.04, 4.18, 46.31], [-5.3, -1.28, 44.54], [-0.04, 4.18, 42.77], [-5.29, -1.28, 39.31], [-0.04, 4.18, 37.54], [-5.29, -1.27, 35.77], [-0.05, 4.18, 32.36], [-5.29, -1.27, 30.61], [-0.04, 4.18, 28.83], [-5.3, 2.36, 53.21], [-0.05, 0.55, 51.44], [-5.3, 2.36, 49.68], [-0.04, 0.54, 46.31], [-5.3, 2.36, 44.54], [-0.04, 0.54, 42.77], [-5.29, 2.36, 39.31], [-0.04, 0.54, 37.54], [-5.29, 2.36, 35.77], [-0.04, 0.55, 32.36], [-5.3, 2.36, 30.61], [-0.05, 0.56, 28.86]], "largest_force_eV_per_A": 0.057}, "notes_on_the_results": {"warnings": ["The joined cell has next to no gap in r²SCAN, so the offsets depend on how the states there are filled."]}, "run_times": ["structure search with the learned potential PET-MAD and D3 (108 atoms): 173 s on 16 vCPUs (AMD EPYC).", "r²SCAN+rVV10 potentials and edges of a bulk crystal in our DFT code (5 atoms): 5 s on 16 vCPUs (AMD EPYC).", "HSE06 band edges of a bulk crystal in our DFT code (5 atoms): 25 s on 16 vCPUs (AMD EPYC).", "r²SCAN+rVV10 potentials and edges of a bulk crystal in our DFT code (6 atoms): 4 s on 16 vCPUs (AMD EPYC).", "HSE06 band edges of a bulk crystal in our DFT code (6 atoms): 31 s on 16 vCPUs (Intel Xeon).", "r²SCAN+rVV10 relaxation of a slab in our DFT code, 2 runs (60 to 108 atoms): 173 to 2,009 s each on 16 vCPUs (AMD EPYC).", "r²SCAN+rVV10 single point of a slab in our DFT code, 2 runs (60 to 108 atoms): 144 to 728 s each on 16 vCPUs (AMD EPYC, Intel Xeon).", "r²SCAN+rVV10 relaxation of a slab in our DFT code (48 atoms): 64 s on 16 vCPUs (Intel Xeon).", "r²SCAN+rVV10 single point of a slab in our DFT code (48 atoms): 70 s on 16 vCPUs (Intel Xeon)."]}